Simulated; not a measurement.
{"film": "amorphous In–Ga–Zn oxide (In:Ga:Zn = 4:2:3)", "defect": "one F in place of an O", "series": "F atoms in place of O in amorphous In–Ga–Zn oxide (In:Ga:Zn = 4:2:3), from site to site", "method": "Plane-wave PAW DFT in our DFT code, at the one k-point (¼, ¼, ¼) and at the film's own fixed lattice. r²SCAN found the structures, with the middle of a smooth cutoff at 330 eV in the searches and then at 540 eV. HSE06, DD-PBE0 and HISS are single points at those structures, at 510 eV. DD-PBE0 has 1/ε∞ = 0.267 of exact exchange, by the film's calculated ε∞, and HISS is a double range-separated hybrid. An even number of electrons was relaxed without spin, and then tested for a lower magnetic state in r²SCAN, but not in the hybrids. \"HSE06, relaxed\" is no single point, but has each structure converged again in HSE06. At each charge DFT relaxed starting structures about the site. Where a first round of those gave a form of the wanted sort, with an even number of electrons, a learned potential proposed more. The lowest form of that sort was taken, which needn't be the lowest in the cell. Where hops were searched, it then settled, step by step, into any lower minimum that it reaches with its charge kept, either over less than 0.2 eV or, if that minimum is no hop away, by a way no higher than its lowest hop. The film wasn't annealed about it. At +1 it's the ion F⁻ at the chosen O's site, or within 2.5 Å of it. At −1, r²SCAN searched for a form that traps two further electrons on metals, of which one lies within 4.2 Å of that site or of the ion. Where there is none, or the level (+1/−1) lies over the conduction edge, it's a shallow donor as far as this search shows, and any such trap is at most metastable. Its starts had the ion at or beside its site, so that form and level are for an ion that has had no time to diffuse away. Parting into a neutral vacancy and a distant ion is often lower, and is estimated apart, where both were calculated. That adds the vacancy's formation energy to that of the added ion that is its cell's lowest in r²SCAN, with no interaction or barrier. Charge 0 wasn't searched, since all three traps of one electron that we tested gave it to the band in a larger cell. A hop moves the defect by over 1.5 Å, or changes which anions are bonded to each other. It keeps its charge all the way, and in r²SCAN has a barrier back of at least 0.15 eV. Ways on which the charge leaves for a band weren't aimed at, and don't count. A move of under 2.5 Å counts only if the ion both loses a metal and gains one. Changing places with an O was hardly searched. A hop may only cross the void that it's in, and leaving that can take several times as much, so the lowest doesn't show how mobile it is. Its hops were aimed at places between the film's atoms. Most leave its own site vacant, though an O may move in. Those by way of a second vacancy, which may be far lower, weren't searched. A hop's barrier is r²SCAN's highest saddle over the start, with no zero-point energy or correction for images. Where it has several, those within 0.1 eV of that one were tested too, and some lower ones, as where its prefactor is large. Its rate adds the waiting time over any of them that lengthens the wait by a quarter or more in some method. An untested one may still be the slowest. A rate is along that one way, and counts no time in any minimum but the start. A hop's end may fall further. A single hop may be undone, so these aren't the activation energies of diffusion. Climbing-image nudged elastic bands (NEBs) ran towards the likeliest neighbouring minima. A saddle was sought at each hump, and any that converged was relaxed down both sides, until saddles, or NEBs with no hump, joined the two ends, or a few rounds had run. The lowest hops found are given, with each sort of end in turn. Rates are from harmonic transition-state theory with quantum modes and no thermal expansion, times Skodje and Truhlar's tunnelling factor for a parabolic barrier. A prefactor is one saddle's rate divided by exp(−barrier/kT), so it includes the zero-point energy, which the barrier leaves out. Every method's rate has r²SCAN's prefactor, in which any other mode within 15 cm⁻¹ of zero counts as 15. The modes are the whole cell's, at the lower cutoff. Structures and charges are r²SCAN's. A way that was still unjoined after a few rounds of NEBs was dropped, unless those put it under every joined hop, in which case more were run. In, Ga and Zn count as bonded to O, F or N within 2.65, 2.35 and 2.5 Å, and to Cl within 0.35 more. Two anions are bonded within 2.1 Å, or 2.3 with Cl. A metal's count of O leaves out an added O₂. Its bond to O is broken or made if it passes that length by 0.15 Å on both sides.", "film's_making": "The film is modelled by 6 cubic, periodic and stoichiometric cells of 168 atoms, with no surface and no hydrogen of their own. A learned potential cooled each from a melt, at 10 K/ps from 1,900 to 700 K, at no pressure. 2 more of this film's cells were dropped for beginning to crystallise. r²SCAN relaxed the cells to zero pressure, though a cube keeps a shear stress of about 1 GPa, and aged them: it put a vacancy (neutral, and +2) or a proton at each O, or a hydride beside each metal atom, relaxed, undid that and relaxed again, and kept any form that was over 0.04 eV lower with no O–O or metal–metal bond. A wider search can still find lower ones. A sputtered or ALD film isn't made so, and its structure may differ.", "known_errors": "At 14 sites of seven such defects in two compositions, r²SCAN's search was repeated with about twice the starts and paths. Two, of F and Cl in an O's place, found lower starts and hadn't ended. Of the others' 14 lowest barriers, eight stayed within 0.05 eV, and six fell, by 3 to 23%, so a lower hop is often missed. Converged again in cells four times as large, in r²SCAN at the lower cutoff, 13 barriers moved by 0.06 eV (root mean square; 4% of their mean), and one of them by about 20%. Another, which moves 26 atoms, didn't converge there. At the same structures, 94 r²SCAN barriers, none of them O₂'s, differed in VASP by 0.05 eV (root mean square; 4% of their mean), and the oxide ion's by 9%. Against the RPA at the same structures, 131 barriers of F, Cl, N₂ and the oxide ion differed by 8% in r²SCAN, 4% in HSE06, 5% in DD-PBE0 and 14% in HISS (root mean squares, over their mean of 1.3 eV). These defects' prefactors weren't tested, and nor was the harmonic approximation.", "lab_check": "We know of no measured barrier or rate that is surely this defect's, so these values are unchecked.", "cell": {"atoms": "In32 Ga16 Zn24 O96", "side_Å": 12.83, "film's_density_g/cm³": 6.04}, "site": "cell 1, site 121 (In2Ga2), an O that was chosen at random, apart from its cell's others", "charges": [{"charge": "+1", "start": {"it_is": "a fluoride ion", "its_anions": [{"atom": "F", "its_metals_(and_how_many_O_each_has)": "Ga at 1.91 Å (3 O), Ga at 2.05 Å (4 O)", "Bader_charge_e": -0.81}]}, "search": "18 relaxations at neighbouring places, 13 NEBs and 15 saddles, some of which may be the same", "hops": [{"hop": "F moves to another place", "its_move_Å": 2.06, "its_metals": {"kept": "Ga", "lost": "Ga", "gained": "In3"}, "from_its_site_at_the_start_and_the_end_Å": [0.9, 1.7], "an_O_ends_within_1_Å_of_where_it_was": false, "saddles_on_the_way": 1, "film's_change": {"furthest_move": "F by 2.06 Å", "move_over_0.5_Å": "1 F, 5 O, 1 Zn, 1 Ga and 1 In", "bonds_broken": "2 In–O", "bonds_made": "1 In–O, 2 Ga–O and 2 Zn–O"}, "saddle": {"its_unstable_mode_moves_most": "O", "its_anions": [{"atom": "F", "its_metals_(and_how_many_O_each_has)": "Ga at 1.97 Å (3 O), In at 2.15 Å (4 O), In at 2.49 Å (5 O)", "Bader_charge_e": -0.81}], "moving_O's_metals": "Ga at 1.84 Å (3 O), Zn at 1.94 Å (4 O), In at 2.11 Å (5 O)", "atoms_within_3.5_Å_of_the_moving_O_xyz": "O 0.00 0.00 0.00; Ga -1.48 0.59 0.92; Zn 1.05 0.88 -1.37; In 0.16 -2.11 0.00; F -0.99 -0.85 2.17; Ga 1.89 0.98 1.51; O 1.59 2.17 0.09; O 2.22 -0.81 -1.80; O -1.51 2.38 1.16; O -1.95 -2.57 -0.13; O -3.14 -0.14 0.77; O 1.76 -0.40 2.81; O 2.19 -2.56 0.33", "imaginary_wavenumber_cm⁻¹": 51}, "end": {"it_is": "a fluoride ion", "its_anions": [{"atom": "F", "its_metals_(and_how_many_O_each_has)": "Ga at 2.08 Å (4 O), In at 2.16 Å (5 O), In at 2.40 Å (5 O), In at 2.49 Å (5 O)", "Bader_charge_e": -0.81}]}, "end_over_the_start_eV": {"r²SCAN": 1.18, "HSE06": 1.34, "DD-PBE0": 1.36, "HISS": 1.61, "HSE06, relaxed": 1.33}, "barrier_eV": {"r²SCAN": 1.43, "HSE06": 1.47, "DD-PBE0": 1.48, "HISS": 1.56, "HSE06, relaxed": 1.51}, "barrier's_range_across_methods": {"eV": 0.13, "percent_of_their_mean": 8}, "zero-point_change_eV": -0.01, "rates": {"100 °C": {"prefactor_THz": 16.0, "log10_of_the_rate_per_second": {"r²SCAN": -6.2, "HSE06": -6.6, "DD-PBE0": -6.7, "HISS": -7.9, "HSE06, relaxed": -7.2}, "range_in_decades": 1.7}, "250 °C": {"prefactor_THz": 16.0, "log10_of_the_rate_per_second": {"r²SCAN": -0.6, "HSE06": -0.9, "DD-PBE0": -1.0, "HISS": -1.8, "HSE06, relaxed": -1.3}, "range_in_decades": 1.2}, "400 °C": {"prefactor_THz": 16.0, "log10_of_the_rate_per_second": {"r²SCAN": 2.5, "HSE06": 2.2, "DD-PBE0": 2.2, "HISS": 1.5, "HSE06, relaxed": 1.9}, "range_in_decades": 0.9}}, "notes": ["In HISS there is little or no barrier back, so the end wouldn't last."]}], "barriers_of_the_other_hops_that_were_found,_in_r²SCAN_at_the_lower_cutoff_eV": [1.66, 1.7, 2.16, 2.66, 3.06], "notes": ["r²SCAN's search also met a minimum 0.43 eV under the start, with the defect 3.2 Å away and 3 of the atoms moved by over 0.5 Å."]}], "note_on_the_runs": "A run of rough relaxations has up to four, with the time of all and the steps of the longest.", "run_times": ["rough r²SCAN relaxations of a search, in our DFT code, 5 runs (168 atoms): 413 to 1,121 s each on 4 vCPUs (AMD EPYC, Intel Xeon).", "rough r²SCAN bands, with their saddles and descents, in our DFT code, 13 runs (168 atoms): 652 to 4,542 s each on 4 vCPUs (AMD EPYC, AMD EPYC 9755, Intel Xeon).", "r²SCAN saddle search and single point, in our DFT code (168 atoms): 206 s on 8 vCPUs (AMD EPYC).", "single points in HSE06, DD-PBE0, HISS, with the search for lower states, in our DFT code, 2 runs (168 atoms): 45 to 75 s each on one H100.", "HSE06 saddle search and single point, in our DFT code (168 atoms): 46 s on one H100.", "r²SCAN relaxation and single point, in our DFT code (168 atoms): 226 s on 8 vCPUs (AMD EPYC).", "HSE06 relaxation and single point, in our DFT code (168 atoms): 28 s on one H100.", "the whole cell's rough r²SCAN force constants, by finite differences, in our DFT code, 2 runs (168 atoms): 195 to 224 s each on one H100."]}